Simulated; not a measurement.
{"formula": "Zn2PbAs2", "space_group": "P-3m1", "property": "Bader charges", "method": {"name": "r²SCAN, with Bader's analysis of the density", "program": "our DFT code", "known_error": "In our tests on over 100 crystals, our DFT code's and VASP's mean charges of an element differed by 0.01 e in the median, and by about 0.3 e at most, in perchlorates, where our DFT code's match a calculation with all the electrons."}, "notes": ["A Bader charge is not an oxidation state: in a salt it's usually smaller, and in an alloy it also counts how the atoms share the space.", "Our own script averages the atoms' charges, and gives any maximum of the density on a bond between two like atoms of a non-metal or metalloid to those atoms.", "Electrons between the atoms, as in an electride, count as an atom's unless the density has a maximum there.", "The values leave out spin–orbit coupling."], "structure": {"cell": {"a": 4.202, "c": 7.241}, "sites": [["Zn", "2d", "1/3", "2/3", 0.3709], ["Pb", "1a", 0, 0, 0], ["As", "2d", "1/3", "2/3", 0.7314]], "relaxed_in": "r²SCAN", "starting_structure": "a guess, made by putting other elements into another crystal's structure, and relaxing or resizing it with learned potentials"}, "values": {"mean_charges_e": {"Zn": 0.58, "Pb": 0.79, "As": -0.97}, "mean_basin_volumes_Å3": {"Zn": 15.4, "Pb": 25.4, "As": 27.2}}, "ground_state": {"method": "r²SCAN", "program": "our DFT code", "energy_above_hull_meV_per_atom": 0, "magnetic_order": "none"}, "notes_on_the_results": {"notes": ["The remaining notes are on the crystal's structure and ground state.", "Spin–orbit coupling takes the ground state's density of states at the Fermi level from 0.05 to 0.09 per eV per atom."]}, "run_times": {"this_property": ["Our DFT code, r²SCAN single point with Bader charges (5 atoms, 972 k-points): 19 s on 4 vCPUs (Intel Xeon)."]}}